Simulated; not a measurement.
{"material": "Fm-3m NaF(100) on Pm-3m BaZrO₃(100)", "family": "junctions of semiconductors and insulators", "design": {"substrate": "BaZrO3", "film": "NaF", "fit": 1}, "method": "One abrupt interface between two stoichiometric slabs in vacuum, at 0 K, with the film strained to the substrate. Indices are on the axes of each space group's standard setting. Each crystal was relaxed beforehand in r²SCAN+rVV10 in VASP. The learned potential PET-MAD ranked its faces and endings, and with D3 chose the arrangement, and but for magnetic metals and some other magnets set the film's thinning and inner displacements and each slab's far face, which DFT holds as they are. r²SCAN+rVV10 in our DFT code (PAW, 480 eV, dipole correction) relaxed up to 6 Å on each side of the interface, and the same atoms of each slab alone, for up to three pairs of endings. The values are those of the pair with the highest work of separation less the cost of its two cuts, which is the potential's less what the bare slabs gain in DFT. Band edges are those of the unstrained bulk crystals in HSE06, plus any spin–orbit shift from r²SCAN in VASP, lined up by the atoms' potentials in each slab's middle, and followed to the interface along any field there.", "check_against_measurements": {"summary": "The valence offsets were compared with published measurements on 103 pairs, whatever face was measured, and the conduction offsets on 40, many of them derived from measured gaps. They were 0.91 and 0.93 eV off (root mean square). Half of the valence offsets were within 0.38 eV, but 19 missed by over 1 eV, and the worst by 3.9 eV. Sorted afterwards, those with a face that is said to be made neutral by a partly filled plane, or with a warning of a field, did no better than predicting no change, and those with a gap of over 6 eV were about 1.2 eV off. The work and the dipole are unchecked. About a fifth of the library was added after this comparison: most of its magnets, ordered alloys and semimetals, every crystal of over 24 atoms, and those with Pr, Nd or a noble gas.", "properties": {"valence offset": {"bar": "missed, with a mean error in a change of 0.92 eV, against a bar of 0.35 and 1.76 for predicting no change", "least_change_taken_as_resolved": "0.95 eV"}, "conduction offset": {"bar": "missed, with a mean error in a change of 0.70 eV, against a bar of 0.35 and 1.42 for predicting no change", "least_change_taken_as_resolved": "0.95 eV"}}}, "known_limit": "Our DFT code often warns that a k-mesh, which is shifted off Γ, lacks the crystal's symmetry. For 107 bulk crystals with that warning, the HSE06 gaps were within 0.1 eV of VASP's. Its effect on the slabs is untested.", "warnings": ["Nothing tests how far the two crystals would react in time, or whether this interface could be grown. Other faces, endings or oxygen contents can give very different values."], "substrate": {"formula": "BaZrO3", "space_group": "Pm-3m", "lattice_lengths_A": [4.195, 4.195, 4.195], "face": "(100)", "cells_in_the_ending": 1, "outer_planes_before_relaxing": "ZrO₂, BaO at 2.1 Å", "on_the_relaxed_bare_face": "each element's outermost atom lies at a depth of 0.0 Å for O, 0.0 Å for Zr and 1.9 Å for Ba", "hse06_gap_eV": 4.68, "r2scan_rvv10_gap_without_spin_orbit_coupling_eV": 3.74, "spin_orbit_coupling_included": true, "bare_ionisation_energy_eV": 6.45, "bare_electron_affinity_eV": 1.77}, "film": {"formula": "NaF", "space_group": "Fm-3m", "lattice_lengths_A": [4.546, 4.546, 4.546], "face": "(100)", "cells_in_the_ending": 1, "outer_planes_before_relaxing": "NaF, NaF at 2.3 Å", "on_the_relaxed_bare_face": "each element's outermost atom lies at a depth of 0.0 Å for F and 0.0 Å for Na", "note": "The lattice lengths are the unstrained crystal's, and the bare levels the strained film's.", "hse06_gap_eV": 8.84, "r2scan_rvv10_gap_without_spin_orbit_coupling_eV": 7.39, "spin_orbit_coupling_included": false, "bare_ionisation_energy_eV": 8.52, "bare_electron_affinity_eV": -0.31}, "fit": "8 cells of NaF(100) on 5 of BaZrO₃(100), with [010] along [012], in 88.0 Å² and 253 atoms; the film is strained by +3.2% and +3.2% in the plane and −0.9% along its normal", "values": {"valence_offset_eV": -2.84, "conduction_offset_eV": 1.32, "work_of_separation_J_per_m2": 0.73, "shortest_distance_across_A": 2.23, "interface_dipole_eV": -0.76, "alignment": "straddling (type I), with the lower conduction edge in BaZrO₃ and the higher valence edge in BaZrO₃"}, "standard_errors": {}, "definitions": {"valence_offset_eV": "The film's valence edge less the substrate's.", "conduction_offset_eV": "The film's conduction edge less the substrate's.", "work_of_separation_J_per_m2": "The energy to part the interface into two relaxed slabs, with the film still strained.", "shortest_distance_across_A": "The shortest distance between an atom of the substrate and one of the film.", "interface_dipole_eV": "How far joining raises the film's levels against the substrate's, from where a common vacuum level puts them."}, "search": ["the learned potential PET-MAD, with D3's dispersion, relaxed 32 placings of 2 pairs of endings, and has a work of separation of 0.92 J/m² for this one", "BaZrO₃ ends, before relaxing and in one cell of its face, in ZrO₂, BaO at 2.1 Å", "NaF ends, before relaxing and in one cell of its face, in NaF, NaF at 2.3 Å"], "other_endings": ["in the same DFT with BaZrO₃ ending in BaO, ZrO₂ at 2.1 Å, which ranks 0.28 J/m² behind: valence offset −3.56 eV, conduction offset +0.59 eV, dipole +0.09 eV and work of separation 0.46 J/m², with a bare ionisation energy of 4.86 eV for BaZrO₃ and Na–O nearest across (its joined cell's furthest atom, of Na, moved 0.44 Å)"], "bonding": "shortest distance across 2.23 Å (F–Zr, the film's atom first); contacts within 1.17 times their covalent radii and 0.7 Å of both atoms' shortest: F–Zr 5.7 per nm² at 2.23–2.60 Å, Na–O 9.1 per nm² at 2.36–2.63 Å, Na–Zr 3.4 per nm² at 2.98–3.08 Å", "structure": {"cell_A": [[4.195, 8.389, 0.0], [-8.389, 4.195, 0.0], [0.0, 0.0, 50.4]], "symbols": "Ba O Zr O O Ba O Zr O O Ba O Zr O O Ba O Zr O O Ba O Zr O O Ba O Zr O O Ba O Zr O O Ba O Zr O O Ba O Zr O O Ba O Zr O O Ba O Zr O O Ba O Zr O O Ba O Zr O O Ba O Zr O O Ba O Zr O O Ba O Zr O O Ba O Zr O O Ba O Zr O O Ba O Zr O O Ba O Zr O O Ba O Zr O O Ba O Zr O O Ba O Zr O O Ba O Zr O O Ba O Zr O O Na F Na F Na F Na F Na F Na F Na F Na F Na F Na F Na F Na F Na F Na F Na F Na F Na F Na F Na F Na F Na F Na F Na F Na F Na F Na F Na F Na F Na F Na F Na F Na F Na F Na F Na F Na F Na F Na F Na F Na F Na F Na F Na F Na F Na F Na F Na F Na F Na F Na F Na F Na F Na F Na F Na F Na F Na F Na F Na F Na F Na F Na F Na F Na F", "substrate_atoms": 125, "positions_from_the_learned_potential_A": [[-4.19, 4.2, 6.8], [-2.11, 6.29, 6.65], [-2.1, 6.29, 8.7], [-4.2, 6.29, 8.72], [-2.1, 4.19, 8.72], [-4.19, 4.19, 10.87], [-2.1, 6.29, 10.85], [-2.1, 6.29, 12.94], [-4.19, 6.29, 12.94], [-2.1, 4.19, 12.94], [-4.19, 4.19, 15.03], [-2.1, 6.29, 15.03], [-2.1, 6.29, 17.13], [-4.19, 6.29, 17.13], [-2.1, 4.19, 17.13], [-4.19, 4.19, 19.23], [-2.1, 6.29, 19.23], [-2.1, 6.31, 21.31], [-4.19, 6.29, 21.29], [-2.11, 4.2, 21.35], [-4.22, 4.18, 23.43], [-2.08, 6.48, 23.4], [-2.11, 6.31, 25.42], [-4.19, 6.32, 25.45], [-2.19, 4.25, 25.22], [-4.19, 8.39, 6.8], [-2.11, 10.48, 6.65], [-2.1, 10.49, 8.7], [-4.2, 10.48, 8.72], [-2.1, 8.39, 8.72], [-4.19, 8.39, 10.87], [-2.1, 10.49, 10.85], [-2.1, 10.49, 12.94], [-4.19, 10.49, 12.94], [-2.1, 8.39, 12.94], [-4.19, 8.39, 15.03], [-2.1, 10.49, 15.03], [-2.1, 10.49, 17.13], [-4.19, 10.49, 17.13], [-2.1, 8.39, 17.13], [-4.19, 8.39, 19.23], [-2.1, 10.49, 19.23], [-2.1, 10.49, 21.34], [-4.2, 10.48, 21.34], [-2.09, 8.4, 21.25], [-4.18, 8.42, 23.44], [-2.12, 10.49, 23.48], [-2.08, 10.49, 25.56], [-4.24, 10.48, 25.36], [-2.06, 8.42, 25.62], [-8.38, 4.2, 6.8], [-6.3, 6.29, 6.65], [-6.29, 6.29, 8.7], [-0.0, 2.09, 8.72], [-6.29, 4.19, 8.72], [-4.19, 12.58, 10.87], [-6.29, 6.29, 10.85], [-6.29, 6.29, 12.94], [-0.0, 2.1, 12.94], [-6.29, 4.19, 12.94], [0.0, 0.0, 15.03], [-6.29, 6.29, 15.03], [-6.29, 6.29, 17.13], [-0.0, 2.1, 17.13], [-6.29, 4.19, 17.13], [0.0, 0.0, 19.23], [-6.29, 6.29, 19.23], [-6.3, 6.28, 21.31], [0.01, 2.11, 21.25], [-6.29, 4.18, 21.25], [-4.2, 12.54, 23.51], [-6.32, 6.09, 23.4], [-6.29, 6.28, 25.41], [0.03, 2.2, 25.51], [-6.31, 4.17, 25.61], [0.01, 4.2, 6.8], [2.09, 6.29, 6.65], [2.1, 6.29, 8.7], [-0.0, 6.29, 8.72], [2.1, 4.19, 8.72], [0.0, 4.19, 10.87], [2.1, 6.29, 10.85], [2.1, 6.29, 12.94], [0.0, 6.29, 12.94], [2.1, 4.19, 12.94], [-0.0, 4.19, 15.03], [2.1, 6.29, 15.03], [2.1, 6.29, 17.13], [0.0, 6.29, 17.13], [2.1, 4.19, 17.13], [-0.0, 4.19, 19.23], [2.1, 6.29, 19.23], [2.09, 6.3, 21.32], [-0.0, 6.27, 21.26], [-6.28, 8.38, 21.36], [-0.0, 4.2, 23.45], [2.0, 6.38, 23.42], [2.07, 6.25, 25.43], [-0.03, 6.18, 25.49], [-6.22, 8.34, 25.16], [0.01, 8.39, 6.8], [-2.11, 2.09, 6.65], [-2.1, 2.1, 8.7], [-0.0, 10.48, 8.72], [2.1, 8.39, 8.72], [0.0, 8.39, 10.87], [-2.1, 2.1, 10.85], [-2.1, 2.1, 12.94], [0.0, 10.49, 12.94], [2.1, 8.39, 12.94], [-0.0, 8.39, 15.03], [-2.1, 2.1, 15.03], [-2.1, 2.1, 17.13], [0.0, 10.49, 17.13], [2.1, 8.39, 17.13], [-0.0, 8.39, 19.23], [-2.1, 2.1, 19.23], [-2.08, 2.09, 21.31], [-4.19, 2.1, 21.36], [2.1, 8.39, 21.27], [0.0, 8.42, 23.5], [-1.95, 2.03, 23.4], [-2.08, 2.14, 25.41], [-4.15, 2.12, 25.24], [2.09, 8.4, 25.56], [1.63, 4.65, 43.71], [-0.47, 5.7, 43.75], [-4.66, 7.8, 41.46], [1.63, 4.66, 41.46], [1.63, 4.65, 39.19], [2.67, 6.75, 39.19], [-0.47, 5.7, 36.94], [1.63, 4.65, 36.94], [1.63, 4.65, 34.69], [0.58, 2.55, 34.69], [-0.48, 5.65, 32.42], [1.65, 4.65, 32.39], [1.73, 4.69, 30.14], [-0.47, 5.54, 30.06], [-0.18, 5.69, 27.83], [2.0, 5.32, 27.51], [-0.47, 0.46, 43.71], [-2.57, 1.51, 43.75], [-6.76, 3.61, 41.46], [-0.47, 0.46, 41.46], [-0.47, 0.46, 39.19], [0.58, 2.55, 39.19], [-2.57, 1.51, 36.94], [-0.47, 0.46, 36.94], [-0.47, 0.46, 34.69], [2.67, 6.75, 34.69], [-2.61, 1.51, 32.48], [-0.46, 0.49, 32.48], [-0.45, 0.55, 30.35], [-2.64, 1.49, 30.25], [1.54, 9.42, 28.13], [-0.45, 0.56, 28.2], [-5.71, 5.7, 43.71], [0.58, 2.55, 43.75], [-3.61, 4.66, 41.46], [-5.71, 5.7, 41.46], [-5.71, 5.7, 39.19], [-4.67, 7.8, 39.19], [0.58, 2.55, 36.94], [-5.71, 5.7, 36.94], [-5.71, 5.7, 34.69], [-6.76, 3.6, 34.69], [0.58, 2.6, 32.43], [-5.71, 5.75, 32.34], [-5.7, 5.84, 30.06], [0.54, 2.7, 30.07], [0.2, 2.56, 27.86], [-6.04, 6.21, 27.63], [-2.57, 6.75, 43.71], [-4.66, 7.8, 43.75], [-0.46, 5.7, 41.46], [-2.56, 6.75, 41.46], [-2.57, 6.75, 39.19], [-1.52, 8.85, 39.19], [-4.67, 7.8, 36.94], [-2.57, 6.75, 36.94], [-2.57, 6.75, 34.69], [-3.62, 4.65, 34.69], [-4.64, 7.81, 32.4], [-2.58, 6.7, 32.34], [-2.59, 6.65, 30.04], [-4.6, 7.85, 29.95], [-4.49, 8.14, 27.27], [-2.32, 6.35, 27.63], [-3.62, 9.89, 43.71], [2.68, 6.75, 43.75], [-1.51, 8.85, 41.46], [-3.61, 9.9, 41.46], [-3.62, 9.9, 39.19], [-6.76, 3.6, 39.19], [2.67, 6.75, 36.94], [-3.62, 9.9, 36.94], [-3.62, 9.9, 34.69], [-4.67, 7.8, 34.69], [2.71, 6.75, 32.49], [-3.59, 9.89, 32.41], [-3.51, 9.89, 30.17], [2.76, 6.76, 30.27], [3.14, 6.96, 28.16], [-3.3, 10.03, 27.86], [-4.67, 2.55, 43.71], [-6.76, 3.6, 43.75], [-2.56, 1.51, 41.46], [-4.66, 2.56, 41.46], [-4.67, 2.55, 39.19], [-3.62, 4.65, 39.19], [-6.76, 3.6, 36.94], [-4.67, 2.55, 36.94], [-4.67, 2.55, 34.69], [-1.52, 8.85, 34.69], [-6.75, 3.63, 32.44], [-4.69, 2.56, 32.38], [-4.75, 2.54, 30.09], [-6.75, 3.71, 30.16], [-6.82, 3.94, 27.95], [-0.89, 10.86, 27.71], [-1.52, 3.6, 43.71], [-3.62, 4.65, 43.75], [0.58, 2.56, 41.46], [-1.51, 3.61, 41.46], [-1.52, 3.6, 39.19], [-0.47, 5.7, 39.19], [-3.62, 4.65, 36.94], [-1.52, 3.6, 36.94], [-1.52, 3.6, 34.69], [-2.57, 1.51, 34.69], [-3.66, 4.65, 32.39], [-1.56, 3.6, 32.39], [-1.66, 3.57, 30.14], [-3.71, 4.62, 29.88], [-3.8, 4.36, 27.31], [-1.98, 2.94, 27.53], [0.58, 7.8, 43.71], [-1.52, 8.85, 43.75], [2.68, 6.75, 41.46], [0.58, 7.8, 41.46], [0.58, 7.8, 39.19], [-2.57, 1.51, 39.19], [-1.52, 8.85, 36.94], [0.58, 7.8, 36.94], [0.58, 7.8, 34.69], [-0.47, 5.7, 34.69], [-1.52, 8.82, 32.44], [0.57, 7.76, 32.47], [0.56, 7.69, 30.32], [-1.51, 8.75, 30.15], [-1.42, 8.61, 27.92], [0.55, 7.64, 28.18]], "relaxed_positions_A": [[-4.19, 4.2, 6.8], [-2.11, 6.29, 6.65], [-2.1, 6.29, 8.7], [-4.2, 6.29, 8.72], [-2.1, 4.19, 8.72], [-4.19, 4.19, 10.87], [-2.1, 6.29, 10.85], [-2.1, 6.29, 12.94], [-4.19, 6.29, 12.94], [-2.1, 4.19, 12.94], [-4.19, 4.19, 15.03], [-2.1, 6.29, 15.03], [-2.1, 6.29, 17.13], [-4.19, 6.29, 17.13], [-2.1, 4.19, 17.13], [-4.19, 4.19, 19.23], [-2.1, 6.29, 19.23], [-2.1, 6.31, 21.31], [-4.19, 6.3, 21.3], [-2.11, 4.2, 21.36], [-4.21, 4.18, 23.41], [-2.08, 6.48, 23.41], [-2.11, 6.31, 25.42], [-4.19, 6.31, 25.46], [-2.19, 4.25, 25.24], [-4.19, 8.39, 6.8], [-2.11, 10.48, 6.65], [-2.1, 10.49, 8.7], [-4.2, 10.48, 8.72], [-2.1, 8.39, 8.72], [-4.19, 8.39, 10.87], [-2.1, 10.49, 10.85], [-2.1, 10.49, 12.94], [-4.19, 10.49, 12.94], [-2.1, 8.39, 12.94], [-4.19, 8.39, 15.03], [-2.1, 10.49, 15.03], [-2.1, 10.49, 17.13], [-4.19, 10.49, 17.13], [-2.1, 8.39, 17.13], [-4.19, 8.39, 19.23], [-2.1, 10.49, 19.23], [-2.1, 10.49, 21.32], [-4.2, 10.48, 21.35], [-2.09, 8.4, 21.26], [-4.18, 8.42, 23.42], [-2.12, 10.48, 23.47], [-2.07, 10.49, 25.52], [-4.24, 10.47, 25.4], [-2.09, 8.42, 25.65], [-8.38, 4.2, 6.8], [-6.3, 6.29, 6.65], [-6.29, 6.29, 8.7], [-0.0, 2.09, 8.72], [-6.29, 4.19, 8.72], [-4.19, 12.58, 10.87], [-6.29, 6.29, 10.85], [-6.29, 6.29, 12.94], [0.0, 2.1, 12.94], [-6.29, 4.19, 12.94], [0.0, 0.0, 15.03], [-6.29, 6.29, 15.03], [-6.29, 6.29, 17.13], [0.0, 2.1, 17.13], [-6.29, 4.19, 17.13], [0.0, 0.0, 19.23], [-6.29, 6.29, 19.23], [-6.3, 6.28, 21.31], [0.01, 2.12, 21.26], [-6.29, 4.18, 21.26], [-4.2, 12.54, 23.51], [-6.31, 6.1, 23.41], [-6.28, 6.27, 25.42], [0.03, 2.19, 25.52], [-6.29, 4.16, 25.63], [0.01, 4.2, 6.8], [2.09, 6.29, 6.65], [2.1, 6.29, 8.7], [-0.0, 6.29, 8.72], [2.1, 4.19, 8.72], [0.0, 4.19, 10.87], [2.1, 6.29, 10.85], [2.1, 6.29, 12.94], [0.0, 6.29, 12.94], [2.1, 4.19, 12.94], [0.0, 4.19, 15.03], [2.1, 6.29, 15.03], [2.1, 6.29, 17.13], [0.0, 6.29, 17.13], [2.1, 4.19, 17.13], [0.0, 4.19, 19.23], [2.1, 6.29, 19.23], [2.09, 6.3, 21.31], [-0.0, 6.27, 21.28], [-6.28, 8.38, 21.38], [0.0, 4.2, 23.45], [2.01, 6.38, 23.43], [2.07, 6.26, 25.43], [-0.03, 6.19, 25.5], [-6.2, 8.34, 25.19], [0.01, 8.39, 6.8], [-2.11, 2.09, 6.65], [-2.1, 2.1, 8.7], [-0.0, 10.48, 8.72], [2.1, 8.39, 8.72], [0.0, 8.39, 10.87], [-2.1, 2.1, 10.85], [-2.1, 2.1, 12.94], [0.0, 10.49, 12.94], [2.1, 8.39, 12.94], [0.0, 8.39, 15.03], [-2.1, 2.1, 15.03], [-2.1, 2.1, 17.13], [0.0, 10.49, 17.13], [2.1, 8.39, 17.13], [0.0, 8.39, 19.23], [-2.1, 2.1, 19.23], [-2.08, 2.09, 21.31], [-4.19, 2.1, 21.37], [2.1, 8.39, 21.29], [0.01, 8.42, 23.49], [-1.96, 2.03, 23.41], [-2.07, 2.13, 25.41], [-4.15, 2.12, 25.27], [2.09, 8.4, 25.58], [1.62, 4.65, 43.73], [-0.48, 5.7, 43.77], [-4.67, 7.8, 41.48], [1.62, 4.65, 41.48], [1.62, 4.65, 39.21], [2.67, 6.75, 39.21], [-0.48, 5.7, 36.96], [1.62, 4.65, 36.96], [1.62, 4.65, 34.71], [0.57, 2.55, 34.71], [-0.5, 5.65, 32.41], [1.64, 4.66, 32.42], [1.73, 4.68, 30.1], [-0.48, 5.55, 30.09], [-0.18, 5.69, 27.83], [1.98, 5.31, 27.55], [-0.48, 0.45, 43.73], [-2.58, 1.5, 43.77], [-6.77, 3.6, 41.48], [-0.47, 0.46, 41.48], [-0.48, 0.45, 39.21], [0.57, 2.55, 39.21], [-2.58, 1.5, 36.96], [-0.48, 0.45, 36.96], [-0.48, 0.45, 34.71], [2.67, 6.75, 34.71], [-2.62, 1.51, 32.48], [-0.47, 0.49, 32.51], [-0.46, 0.54, 30.36], [-2.64, 1.48, 30.27], [1.51, 9.43, 28.11], [-0.47, 0.56, 28.23], [-5.72, 5.7, 43.73], [0.57, 2.55, 43.77], [-3.62, 4.65, 41.48], [-5.72, 5.7, 41.48], [-5.72, 5.7, 39.21], [-4.67, 7.79, 39.21], [0.57, 2.55, 36.96], [-5.72, 5.7, 36.96], [-5.72, 5.7, 34.71], [-6.77, 3.6, 34.71], [0.57, 2.6, 32.42], [-5.73, 5.74, 32.39], [-5.71, 5.83, 30.04], [0.53, 2.69, 30.1], [0.19, 2.55, 27.85], [-6.06, 6.19, 27.64], [-2.58, 6.74, 43.73], [-4.67, 7.79, 43.77], [-0.47, 5.7, 41.48], [-2.57, 6.75, 41.48], [-2.58, 6.75, 39.21], [-1.53, 8.84, 39.21], [-4.67, 7.79, 36.96], [-2.58, 6.75, 36.96], [-2.58, 6.75, 34.71], [-3.63, 4.65, 34.71], [-4.65, 7.8, 32.41], [-2.58, 6.71, 32.39], [-2.6, 6.64, 30.02], [-4.62, 7.83, 30.09], [-4.45, 8.23, 27.09], [-2.31, 6.34, 27.64], [-3.63, 9.89, 43.73], [2.67, 6.75, 43.77], [-1.52, 8.85, 41.48], [-3.62, 9.9, 41.48], [-3.63, 9.89, 39.21], [-6.77, 3.6, 39.21], [2.67, 6.75, 36.96], [-3.63, 9.89, 36.96], [-3.63, 9.89, 34.71], [-4.67, 7.79, 34.71], [2.7, 6.73, 32.49], [-3.6, 9.89, 32.45], [-3.53, 9.87, 30.18], [2.75, 6.76, 30.29], [3.12, 6.96, 28.15], [-3.33, 10.01, 27.95], [-4.67, 2.55, 43.73], [-6.77, 3.6, 43.77], [-2.57, 1.51, 41.48], [-4.67, 2.56, 41.48], [-4.67, 2.55, 39.21], [-3.63, 4.65, 39.21], [-6.77, 3.6, 36.96], [-4.67, 2.55, 36.96], [-4.67, 2.55, 34.71], [-1.53, 8.84, 34.71], [-6.75, 3.63, 32.44], [-4.7, 2.55, 32.42], [-4.75, 2.55, 30.09], [-6.76, 3.71, 30.19], [-6.84, 3.91, 27.95], [-0.87, 10.86, 27.79], [-1.53, 3.6, 43.73], [-3.62, 4.65, 43.77], [0.58, 2.56, 41.48], [-1.52, 3.6, 41.48], [-1.53, 3.6, 39.21], [-0.48, 5.7, 39.21], [-3.63, 4.65, 36.96], [-1.53, 3.6, 36.96], [-1.53, 3.6, 34.71], [-2.58, 1.5, 34.71], [-3.66, 4.65, 32.39], [-1.56, 3.59, 32.42], [-1.68, 3.56, 30.11], [-3.71, 4.62, 30.03], [-3.86, 4.31, 27.14], [-1.98, 2.95, 27.56], [0.57, 7.79, 43.73], [-1.53, 8.84, 43.77], [2.67, 6.75, 41.48], [0.57, 7.8, 41.48], [0.57, 7.79, 39.21], [-2.58, 1.5, 39.21], [-1.53, 8.84, 36.96], [0.57, 7.79, 36.96], [0.57, 7.79, 34.71], [-0.48, 5.7, 34.71], [-1.53, 8.81, 32.44], [0.56, 7.76, 32.5], [0.56, 7.69, 30.34], [-1.52, 8.75, 30.19], [-1.44, 8.62, 27.93], [0.52, 7.64, 28.22]], "largest_force_eV_per_A": 0.068}, "run_times": ["structure search with the learned potential PET-MAD and D3 (253 atoms): 409 s on 16 vCPUs (AMD EPYC).", "r²SCAN+rVV10 potentials and edges of a bulk crystal in our DFT code, 2 runs (2 to 5 atoms): 4 to 5 s each on 16 vCPUs (AMD EPYC).", "HSE06 band edges of a bulk crystal in our DFT code, 2 runs (2 to 5 atoms): 5 to 6 s each on 16 vCPUs (AMD EPYC).", "r²SCAN+rVV10 relaxation of a slab in our DFT code, 5 runs (125 to 253 atoms): 34 to 836 s each on 16 vCPUs (AMD EPYC, Intel Xeon).", "r²SCAN+rVV10 single point of a slab in our DFT code, 5 runs (125 to 253 atoms): 22 to 515 s each on 16 vCPUs (AMD EPYC, Intel Xeon)."]}